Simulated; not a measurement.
{"formula": "Pm(SeO3)F", "space_group": "P2_1/m", "property": "effective masses", "method": {"name": "r²SCAN without spin–orbit coupling or phonons, as the bare bands' conductivity masses, averaged over each edge's carriers at 300 K", "program": "Our DFT code and BoltzTraP2 26.3.1", "known_error": "We have no test with 4f electrons in the core, and in our tests against HSE06 with spin–orbit coupling, r²SCAN's mean masses were 8% off for the electrons of 12 semiconductors and 13% off for the holes of nine, which were mostly too light."}, "notes": ["A carrier's mass is the harmonic mean over directions.", "The distance to the next band is the least at one k-point, among the states within 0.1 eV of the edge.", "Real 4f levels, which are left out, can lie within the gap, and then take the place of a band edge.", "Coordinates of k are in the reciprocal axes of the conventional cell.", "The remaining notes are on the crystal's structure and ground state.", "Pm is calculated as trivalent, with its 4f electrons held in the core, so their moment and levels are left out. Its PAW file is pslibrary's, regenerated with an added f projector that was set by agreement with VASP.", "The gap in r²SCAN is usually too narrow, but the 4f levels that are left out, above all Pr's and Tb's, can really lie inside a wide gap, and make the real one narrower still."], "structure": {"cell": {"a": 4.56, "b": 7.218, "c": 6.672, "beta": 97.62}, "sites": [["Pm", "2e", 0.0452, 0.25, 0.138], ["Se", "2e", 0.8145, 0.25, 0.6463], ["O", "2e", 0.0747, 0.25, 0.4926], ["O", "4f", 0.0725, 0.5768, 0.1834], ["F", "2e", 0.5459, 0.25, 0.151]], "relaxed_in": "r²SCAN", "starting_structure": "a guess, made by putting other elements into another crystal's structure, and relaxing or resizing it with learned potentials"}, "values": {"electron_mass_mₑ": 2.1, "electron_masses_by_direction_mₑ": {"at 24° from the normal to the bc plane": 1.6, "along b": 1.7, "at 8° from [10−1]": 5.0}, "electron_density_of_states_mass_mₑ": 2.8, "effective_density_of_conduction_states_at_300_K_per_cm3": 1.2e+20, "conduction_bottom_at": "zone-boundary point k = (0.5, 0, −0.5)", "distance_to_the_next_conduction_band_eV": 0.72, "hole_mass_mₑ": 2.2, "hole_masses_by_direction_mₑ": {"along a": 0.99, "normal to the ab plane": 3.7, "along b": 11}, "hole_density_of_states_mass_mₑ": 3.6, "effective_density_of_valence_states_at_300_K_per_cm3": 1.7e+20, "valence_top_at": "zone-boundary point k = (0.5, 0, 0)", "distance_to_the_next_valence_band_eV": 0.0}, "ground_state": {"method": "r²SCAN", "program": "our DFT code", "energy_above_hull_meV_per_atom": 37, "magnetic_order_without_4f_moments": "none"}, "notes_on_the_results": {"notes": ["The remaining notes are on the crystal's structure and ground state.", "Another structure of this formula, one built by analogy with a form of HoSeO₃F, in space group P2_1/c, lies 30 meV per atom below the crystal."]}, "run_times": {"this_property": ["Our DFT code, r²SCAN single point with band energies, 5 runs (12 atoms, 40 k-points): from 6 s (bands at 258 k-points) to 15 s (bands at 293 k-points) on 16 vCPUs, summing to 53 s.", "Our DFT code, r²SCAN single point with band energies (12 atoms, 40 k-points, bands at 1 k-point): 13 s on 4 vCPUs (Intel Xeon).", "BoltzTraP2, band interpolation and Boltzmann transport (12 atoms, 4 bands, 589 irreducible k-points): 7 s on 4 vCPUs (Intel Xeon).", "Together these used 15 vCPU-minutes."]}}